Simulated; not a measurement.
{"material": "Ia-3 Sc₂O₃(110) on I-42d SiO₂(100)", "family": "junctions of semiconductors and insulators", "design": {"substrate": "SiO2 I-42d", "film": "Sc2O3", "fit": 1}, "method": "One abrupt interface between two stoichiometric slabs in vacuum, at 0 K, with the film strained to the substrate. Indices are on the axes of each space group's standard setting. Each crystal was relaxed beforehand in r²SCAN+rVV10 in VASP. The learned potential PET-MAD ranked its faces and endings, and with D3 chose the arrangement, and but for magnetic metals and some other magnets set the film's thinning and inner displacements and each slab's far face, which DFT holds as they are. r²SCAN+rVV10 in our DFT code (PAW, 480 eV, dipole correction) relaxed up to 6 Å on each side of the interface, and the same atoms of each slab alone, for up to three pairs of endings. The values are those of the pair with the highest work of separation less the cost of its two cuts, which is the potential's less what the bare slabs gain in DFT. That pair's bare substrate is then looked up in a table, made once beforehand, of the slabs that this library's calculations relaxed for the same cut of that face. The lowest in the same cell and on the same k-mesh is taken, unless one on another mesh, or in a smaller cell that tiles this one, is clearly lower. Any with more paired anions is passed over. The table's slab is run as it stands, in this cell and on this k-mesh, and here it's 1.06 J/m² lower than the search's own. So the work of separation, the substrate's bare levels and the dipole are that slab's. The bare film is the search's own, and may not be its lowest. The field that carries the joined cell's band edges to the interface is still fitted with the search's own slab. Band edges are those of the unstrained bulk crystals in HSE06, plus any spin–orbit shift, lined up by the atoms' potentials in each slab's middle, and followed to the interface along any field there.", "check_against_measurements": {"summary": "The valence offsets were compared with published measurements on 103 pairs, whatever face was measured, and the conduction offsets on 40, many of them derived from measured gaps. They were 0.91 and 0.93 eV off (root mean square). Half of the valence offsets were within 0.38 eV, but 19 missed by over 1 eV, and the worst by 3.9 eV. Sorted afterwards, those with a face that is said to be made neutral by a partly filled plane, or with a warning of a field, did no better than predicting no change, and those with a gap of over 6 eV were about 1.2 eV off. The work and the dipole are unchecked. About a fifth of the library was added after this comparison: most of its magnets, ordered alloys and semimetals, every crystal of over 24 atoms, and those with Pr, Nd or a noble gas.", "properties": {"valence offset": {"bar": "missed, with a mean error in a change of 0.92 eV, against a bar of 0.35 and 1.76 for predicting no change", "least_change_taken_as_resolved": "0.95 eV"}, "conduction offset": {"bar": "missed, with a mean error in a change of 0.70 eV, against a bar of 0.35 and 1.42 for predicting no change", "least_change_taken_as_resolved": "0.95 eV"}}}, "known_limit": "Our DFT code often warns that a k-mesh, which is shifted off Γ, lacks the crystal's symmetry. For 107 bulk crystals with that warning, the HSE06 gaps were within 0.1 eV of VASP's. Its effect on the slabs is untested.", "warnings": ["Only those faces of Sc₂O₃ that have small cells were tried, so it may have one of lower energy.", "Nothing tests how far the two crystals would react in time, or whether this interface could be grown. Other faces, endings or oxygen contents can give very different values."], "caution": "Some of these results are doubtful; see the notes after them.", "substrate": {"formula": "SiO2", "space_group": "I-42d", "lattice_lengths_A": [4.886, 4.886, 7.298], "face": "(100)", "cells_in_the_ending": 1, "outer_planes_before_relaxing": "O, O at 0.7 Å, Si₂ at 1.2 Å, O at 1.7 Å (the cut goes through a plane of O₂, and leaves it partly filled, with O)", "on_the_relaxed_bare_face": "each element's outermost atom lies at a depth of 0.0 Å for O and 1.2 Å for Si", "hse06_gap_eV": 7.83, "r2scan_rvv10_gap_without_spin_orbit_coupling_eV": 6.53, "spin_orbit_coupling_included": false, "bare_ionisation_energy_eV": 9.83, "bare_electron_affinity_eV": 2.0}, "film": {"formula": "Sc2O3", "space_group": "Ia-3", "lattice_lengths_A": [9.841, 9.841, 9.841], "face": "(110)", "cells_in_the_ending": 1, "outer_planes_before_relaxing": "Sc₃O₃, ScO₃ at 0.4 Å, ScO₃ at 1.8 Å, Sc₃O₂ at 2.1 Å", "on_the_relaxed_bare_face": "each element's outermost atom lies at a depth of 0.0 Å for O and 0.2 Å for Sc", "note": "The lattice lengths are the unstrained crystal's, and the bare levels the strained film's.", "hse06_gap_eV": 5.69, "r2scan_rvv10_gap_without_spin_orbit_coupling_eV": 4.42, "spin_orbit_coupling_included": false, "bare_ionisation_energy_eV": 6.46, "bare_electron_affinity_eV": 0.77}, "fit": "1 cell of Sc₂O₃(110) on 2 of SiO₂(100), with [1-1-1] along [011], in 71.3 Å² and 216 atoms; the film is strained by +4.9% and −0.7% in the plane and −1.4% along its normal", "values": {"valence_offset_eV": 0.79, "conduction_offset_eV": -1.35, "work_of_separation_J_per_m2": 1.32, "shortest_distance_across_A": 1.61, "interface_dipole_eV": -2.58, "alignment": "straddling (type I), with the lower conduction edge in Sc₂O₃ and the higher valence edge in Sc₂O₃"}, "standard_errors": {}, "definitions": {"valence_offset_eV": "The film's valence edge less the substrate's.", "conduction_offset_eV": "The film's conduction edge less the substrate's.", "work_of_separation_J_per_m2": "The energy to part the interface into two relaxed slabs, with the film still strained.", "shortest_distance_across_A": "The shortest distance between an atom of the substrate and one of the film.", "interface_dipole_eV": "How far joining raises the film's levels against the substrate's, from where a common vacuum level puts them."}, "search": ["the learned potential PET-MAD, with D3's dispersion, relaxed 64 placings of 2 pairs of endings, and has a work of separation of 2.40 J/m² for this one, against its own bare slabs", "SiO₂ ends, before relaxing and in one cell of its face, in O, O at 0.7 Å, Si₂ at 1.2 Å, O at 1.7 Å (the cut goes through a plane of O₂, and leaves it partly filled, with O)", "Sc₂O₃ ends, before relaxing and in one cell of its face, in Sc₃O₃, ScO₃ at 0.4 Å, ScO₃ at 1.8 Å, Sc₃O₂ at 2.1 Å"], "other_endings": ["with Sc₂O₃ ending in ScO₃, Sc₃O₂ at 0.4 Å, O at 0.6 Å, Sc₃O₃ at 2.0 Å, the search's own cells rank 0.15 J/m² behind in the same DFT, and that pair was taken no further"], "bonding": "shortest distance across 1.61 Å (O–Si, the film's atom first); contacts within 1.17 times their covalent radii and 0.7 Å of both atoms' shortest: O–Si 2.8 per nm² at 1.61–1.63 Å, Sc–O 5.6 per nm² at 1.94–2.21 Å", "structure": {"cell_A": [[4.886, 7.298, 0.0], [-4.886, 7.298, 0.0], [0.0, 0.0, 53.76]], "symbols": "O O Si Si O O O O Si Si O O O O Si Si O O O O Si Si O O O O Si Si O O O O Si Si O O O O Si Si O O O O Si Si O O O O Si Si O O O O Si Si O O O O Si Si O O O O Si Si O O O O Si Si O O O O Si Si O O O O Si Si O O O O Si Si O O O Sc O O Sc Sc O Sc O O Sc O O O Sc Sc O O O Sc O Sc O O Sc Sc O Sc O O Sc O O O Sc Sc O O O Sc O Sc O O Sc Sc O Sc O O Sc O O O Sc Sc O O O Sc O Sc O O Sc Sc O Sc O O Sc O O O Sc Sc O O O Sc O Sc O O Sc Sc O Sc O O Sc O O O Sc Sc O O O Sc O Sc O O Sc Sc O Sc O O Sc O O O Sc Sc O O O Sc", "substrate_atoms": 96, "positions_from_the_learned_potential_A": [[-0.8, 8.05, 6.88], [1.07, 2.74, 7.56], [-0.17, 1.63, 7.94], [2.17, 3.28, 8.52], [-1.26, 10.05, 8.67], [1.86, 4.59, 9.34], [0.54, 1.02, 9.32], [3.74, 6.36, 10.0], [2.49, 5.53, 10.55], [-4.84, 7.34, 10.5], [1.29, 6.47, 11.04], [-0.53, 8.21, 11.74], [2.97, 4.55, 11.74], [1.22, 2.74, 12.44], [-0.0, 9.12, 12.97], [-2.44, 10.95, 12.97], [-1.22, 10.03, 13.5], [1.92, 4.56, 14.19], [0.53, 0.91, 14.19], [3.66, 6.39, 14.89], [2.44, 5.47, 15.41], [0.0, 0.0, 15.41], [1.22, 6.39, 15.94], [-0.53, 8.21, 16.63], [2.97, 4.56, 16.63], [1.22, 2.74, 17.33], [-0.0, 9.12, 17.86], [2.44, 3.65, 17.86], [-1.22, 10.03, 18.38], [1.92, 4.56, 19.08], [0.53, 0.91, 19.08], [3.66, 6.39, 19.77], [2.44, 5.47, 20.3], [0.0, 0.0, 20.3], [1.23, 6.38, 20.83], [-0.52, 8.17, 21.57], [-1.9, 11.73, 21.4], [1.18, 2.75, 22.41], [-0.05, 9.1, 22.8], [2.45, 3.69, 22.72], [-1.26, 10.05, 23.29], [2.1, 4.89, 23.73], [0.34, 0.92, 24.17], [3.95, 6.13, 25.18], [2.56, 5.29, 25.22], [-4.74, 7.3, 25.47], [1.5, 6.47, 25.71], [2.52, 3.96, 26.1], [4.09, 8.05, 6.88], [1.07, 10.04, 7.56], [-0.17, 8.93, 7.94], [2.17, 10.58, 8.52], [-1.26, 2.75, 8.67], [-3.02, 4.59, 9.34], [0.54, 8.31, 9.32], [-1.14, 6.36, 10.0], [-2.4, 5.53, 10.55], [0.04, 7.34, 10.5], [-3.59, 6.47, 11.04], [-0.53, 0.91, 11.74], [-1.92, 4.55, 11.74], [1.22, 10.03, 12.44], [-0.0, 1.82, 12.97], [2.44, 10.95, 12.97], [-1.22, 2.74, 13.5], [-2.97, 4.56, 14.19], [0.53, 8.21, 14.19], [-1.22, 6.39, 14.89], [-2.44, 5.47, 15.41], [0.0, 7.3, 15.41], [-3.66, 6.39, 15.94], [-0.53, 0.91, 16.63], [-1.92, 4.56, 16.63], [1.22, 10.03, 17.33], [-0.0, 1.82, 17.86], [-2.44, 3.65, 17.86], [-1.22, 2.74, 18.38], [-2.97, 4.56, 19.08], [0.53, 8.21, 19.08], [-1.22, 6.39, 19.77], [-2.44, 5.47, 20.3], [0.0, 7.3, 20.3], [-3.66, 6.38, 20.83], [-0.46, 0.88, 21.59], [-1.91, 4.49, 21.46], [1.18, 10.01, 22.27], [-0.05, 1.8, 22.86], [2.41, 10.95, 22.71], [-1.3, 2.72, 23.3], [-2.95, 4.7, 23.84], [0.41, 8.25, 24.1], [-0.96, 6.13, 24.85], [-2.3, 5.3, 25.18], [0.09, 7.26, 25.34], [-3.33, 6.45, 25.77], [-2.18, 4.14, 26.27], [2.8, 7.02, 46.88], [-0.8, 4.63, 46.62], [2.73, 10.42, 46.8], [-1.42, 10.66, 46.61], [-0.91, 8.7, 46.43], [3.98, 8.63, 46.47], [-0.16, 6.72, 46.58], [-0.94, 12.69, 46.31], [-4.44, 7.03, 46.32], [0.45, 3.14, 46.34], [1.5, 7.08, 45.3], [-2.3, 8.47, 45.06], [-1.81, 5.07, 45.01], [0.41, 8.97, 45.0], [1.89, 10.52, 44.93], [1.98, 3.25, 45.0], [0.43, 12.04, 44.79], [3.04, 8.63, 44.73], [2.59, 5.3, 44.8], [-3.36, 6.58, 44.69], [0.44, 3.36, 43.52], [-0.9, 8.39, 43.38], [0.5, 6.71, 43.44], [0.03, 14.31, 43.26], [-0.85, 5.04, 43.16], [-0.85, 12.33, 43.18], [-1.75, 10.38, 43.14], [-0.83, 1.68, 42.96], [-2.21, 3.36, 42.96], [-2.14, 6.77, 42.9], [1.59, 3.49, 41.73], [0.57, 12.09, 41.64], [0.1, 8.76, 41.65], [2.76, 5.37, 41.56], [1.27, 6.87, 41.5], [-3.67, 6.87, 41.5], [2.75, 8.37, 41.43], [0.09, 4.99, 41.34], [0.58, 1.65, 41.36], [1.59, 10.24, 41.26], [-2.13, 6.99, 40.09], [-0.82, 12.07, 40.01], [-2.21, 10.37, 40.01], [-1.74, 3.36, 39.85], [-0.85, 1.4, 39.78], [-0.85, 8.69, 39.78], [0.05, 14.03, 39.71], [-0.87, 5.32, 39.55], [0.52, 7.02, 39.55], [0.43, 10.4, 39.47], [-3.29, 7.14, 38.3], [2.62, 8.44, 38.2], [3.1, 5.1, 38.22], [0.44, 1.72, 38.13], [1.93, 3.22, 38.06], [1.97, 10.52, 38.06], [0.43, 4.72, 38.0], [-1.79, 8.63, 37.91], [-2.27, 5.3, 37.92], [1.6, 6.59, 37.83], [0.44, 10.64, 36.65], [4.02, 8.42, 36.58], [-4.37, 6.71, 36.58], [0.05, 7.01, 36.42], [-0.84, 12.34, 36.35], [-0.85, 5.04, 36.35], [-1.75, 3.08, 36.27], [-0.82, 8.97, 36.11], [-2.21, 10.67, 36.11], [2.75, 6.74, 36.04], [1.59, 10.79, 34.87], [0.57, 4.79, 34.77], [0.1, 1.46, 34.79], [-2.13, 5.37, 34.7], [-3.62, 6.87, 34.63], [1.22, 6.87, 34.63], [-2.13, 8.37, 34.56], [0.09, 12.29, 34.48], [0.58, 8.94, 34.49], [1.59, 2.94, 34.4], [2.76, 6.99, 33.22], [-0.82, 4.77, 33.15], [2.67, 10.37, 33.15], [-1.74, 10.65, 32.99], [-0.85, 8.69, 32.91], [-0.85, 1.39, 32.92], [0.05, 6.73, 32.84], [-0.87, 12.61, 32.68], [-4.36, 7.02, 32.68], [0.43, 3.1, 32.61], [1.58, 7.15, 31.44], [-2.26, 8.41, 31.34], [-1.77, 5.11, 31.38], [0.42, 9.04, 31.29], [1.94, 10.53, 31.22], [1.93, 3.19, 31.17], [0.46, 12.03, 31.22], [3.1, 8.64, 31.03], [2.54, 5.23, 31.13], [-3.27, 6.55, 31.02], [0.51, 3.08, 29.61], [-0.96, 8.41, 29.79], [0.42, 6.84, 29.77], [0.1, 14.32, 29.6], [-0.79, 5.01, 29.44], [-0.84, 12.28, 29.56], [-1.63, 10.31, 29.38], [-0.94, 1.55, 29.2], [-2.15, 3.46, 29.29], [-2.13, 6.73, 29.15], [1.76, 3.84, 27.92], [0.55, 12.0, 28.1], [-0.2, 7.98, 26.75], [2.7, 5.56, 28.29], [1.24, 6.85, 27.87], [-3.69, 6.56, 27.92], [2.3, 8.57, 28.08], [0.19, 5.04, 27.76], [0.06, 0.71, 26.93], [1.7, 10.44, 27.59]], "relaxed_positions_A": [[-0.8, 8.05, 6.88], [1.07, 2.74, 7.56], [-0.17, 1.63, 7.94], [2.17, 3.28, 8.52], [-1.26, 10.05, 8.67], [1.86, 4.59, 9.34], [0.54, 1.02, 9.32], [3.74, 6.36, 10.0], [2.49, 5.53, 10.55], [-4.84, 7.34, 10.5], [1.29, 6.47, 11.04], [-0.53, 8.21, 11.74], [2.97, 4.55, 11.74], [1.22, 2.74, 12.44], [0.0, 9.12, 12.97], [-2.44, 10.95, 12.97], [-1.22, 10.03, 13.5], [1.92, 4.56, 14.19], [0.53, 0.91, 14.19], [3.66, 6.39, 14.89], [2.44, 5.47, 15.41], [0.0, 0.0, 15.41], [1.22, 6.39, 15.94], [-0.53, 8.21, 16.63], [2.97, 4.56, 16.63], [1.22, 2.74, 17.33], [0.0, 9.12, 17.86], [2.44, 3.65, 17.86], [-1.22, 10.03, 18.38], [1.92, 4.56, 19.08], [0.53, 0.91, 19.08], [3.66, 6.39, 19.77], [2.44, 5.47, 20.3], [0.0, 0.0, 20.3], [1.23, 6.39, 20.83], [-0.52, 8.17, 21.56], [-1.9, 11.73, 21.39], [1.17, 2.75, 22.41], [-0.05, 9.1, 22.8], [2.45, 3.69, 22.72], [-1.26, 10.05, 23.29], [2.09, 4.9, 23.72], [0.34, 0.91, 24.16], [3.96, 6.12, 25.19], [2.55, 5.29, 25.22], [-4.74, 7.29, 25.46], [1.5, 6.47, 25.7], [2.51, 3.96, 26.09], [4.09, 8.05, 6.88], [1.07, 10.04, 7.56], [-0.17, 8.93, 7.94], [2.17, 10.58, 8.52], [-1.26, 2.75, 8.67], [-3.02, 4.59, 9.34], [0.54, 8.31, 9.32], [-1.14, 6.36, 10.0], [-2.4, 5.53, 10.55], [0.04, 7.34, 10.5], [-3.59, 6.47, 11.04], [-0.53, 0.91, 11.74], [-1.92, 4.55, 11.74], [1.22, 10.03, 12.44], [0.0, 1.82, 12.97], [2.44, 10.95, 12.97], [-1.22, 2.74, 13.5], [-2.97, 4.56, 14.19], [0.53, 8.21, 14.19], [-1.22, 6.39, 14.89], [-2.44, 5.47, 15.41], [0.0, 7.3, 15.41], [-3.66, 6.39, 15.94], [-0.53, 0.91, 16.63], [-1.92, 4.56, 16.63], [1.22, 10.03, 17.33], [0.0, 1.82, 17.86], [-2.44, 3.65, 17.86], [-1.22, 2.74, 18.38], [-2.97, 4.56, 19.08], [0.53, 8.21, 19.08], [-1.22, 6.39, 19.77], [-2.44, 5.47, 20.3], [0.0, 7.3, 20.3], [-3.66, 6.38, 20.83], [-0.47, 0.88, 21.58], [-1.91, 4.49, 21.46], [1.18, 10.02, 22.26], [-0.05, 1.8, 22.85], [2.41, 10.95, 22.71], [-1.3, 2.71, 23.3], [-2.95, 4.71, 23.83], [0.41, 8.24, 24.08], [-0.95, 6.13, 24.84], [-2.29, 5.3, 25.18], [0.09, 7.26, 25.33], [-3.33, 6.45, 25.77], [-2.18, 4.14, 26.27], [2.79, 7.02, 46.88], [-0.81, 4.63, 46.63], [2.73, 10.42, 46.8], [-1.43, 10.66, 46.61], [-0.92, 8.7, 46.44], [3.98, 8.63, 46.47], [-0.16, 6.72, 46.59], [-0.94, 12.69, 46.32], [-4.44, 7.03, 46.32], [0.44, 3.14, 46.34], [1.49, 7.08, 45.31], [-2.3, 8.47, 45.06], [-1.82, 5.07, 45.01], [0.41, 8.97, 45.0], [1.89, 10.52, 44.94], [1.98, 3.25, 45.01], [0.43, 12.04, 44.8], [3.04, 8.63, 44.73], [2.59, 5.3, 44.81], [-3.36, 6.58, 44.7], [0.44, 3.36, 43.52], [-0.9, 8.39, 43.38], [0.49, 6.71, 43.45], [0.03, 14.31, 43.26], [-0.85, 5.04, 43.17], [-0.85, 12.33, 43.18], [-1.75, 10.38, 43.14], [-0.83, 1.68, 42.96], [-2.22, 3.36, 42.96], [-2.14, 6.77, 42.9], [1.59, 3.49, 41.74], [0.57, 12.09, 41.64], [0.09, 8.76, 41.66], [2.76, 5.37, 41.57], [1.27, 6.87, 41.5], [-3.67, 6.87, 41.5], [2.75, 8.37, 41.43], [0.09, 4.99, 41.35], [0.57, 1.65, 41.36], [1.59, 10.24, 41.27], [-2.13, 6.99, 40.09], [-0.83, 12.07, 40.01], [-2.22, 10.37, 40.02], [-1.75, 3.36, 39.86], [-0.85, 1.4, 39.78], [-0.85, 8.69, 39.78], [0.05, 14.03, 39.71], [-0.87, 5.32, 39.55], [0.52, 7.02, 39.55], [0.43, 10.4, 39.48], [-3.29, 7.14, 38.3], [2.61, 8.44, 38.21], [3.1, 5.1, 38.22], [0.44, 1.72, 38.14], [1.92, 3.22, 38.07], [1.97, 10.52, 38.07], [0.43, 4.72, 38.0], [-1.79, 8.63, 37.91], [-2.27, 5.3, 37.93], [1.6, 6.59, 37.83], [0.44, 10.64, 36.66], [4.01, 8.42, 36.58], [-4.38, 6.71, 36.59], [0.05, 7.01, 36.43], [-0.85, 12.34, 36.35], [-0.85, 5.04, 36.35], [-1.75, 3.08, 36.28], [-0.82, 8.97, 36.12], [-2.21, 10.67, 36.11], [2.75, 6.75, 36.04], [1.59, 10.79, 34.87], [0.57, 4.79, 34.78], [0.09, 1.46, 34.79], [-2.13, 5.37, 34.7], [-3.62, 6.87, 34.64], [1.22, 6.87, 34.64], [-2.13, 8.37, 34.57], [0.09, 12.29, 34.48], [0.57, 8.94, 34.5], [1.59, 2.95, 34.4], [2.76, 6.99, 33.23], [-0.83, 4.77, 33.15], [2.67, 10.37, 33.15], [-1.75, 10.66, 32.99], [-0.85, 8.7, 32.92], [-0.85, 1.39, 32.92], [0.05, 6.73, 32.85], [-0.87, 12.62, 32.69], [-4.37, 7.02, 32.69], [0.43, 3.1, 32.61], [1.58, 7.15, 31.44], [-2.26, 8.41, 31.34], [-1.77, 5.11, 31.38], [0.42, 9.04, 31.29], [1.94, 10.53, 31.22], [1.93, 3.2, 31.17], [0.46, 12.03, 31.22], [3.1, 8.64, 31.04], [2.54, 5.24, 31.13], [-3.28, 6.55, 31.02], [0.51, 3.1, 29.62], [-0.96, 8.41, 29.8], [0.41, 6.83, 29.78], [0.1, 14.32, 29.6], [-0.78, 5.02, 29.45], [-0.84, 12.28, 29.56], [-1.63, 10.31, 29.38], [-0.94, 1.57, 29.21], [-2.14, 3.46, 29.29], [-2.13, 6.73, 29.15], [1.75, 3.83, 27.91], [0.57, 12.0, 28.12], [-0.2, 7.98, 26.75], [2.69, 5.56, 28.29], [1.25, 6.85, 27.86], [-3.69, 6.56, 27.92], [2.29, 8.57, 28.1], [0.18, 5.04, 27.75], [0.06, 0.72, 26.92], [1.7, 10.44, 27.59]], "largest_force_eV_per_A": 0.038}, "notes_on_the_results": {"warnings": ["Alone, the slab of SiO₂ has states deep in its gap, as a face that isn't fully reconstructed does. Its bare levels, the dipole and the work may therefore be far from a real surface's, and so may the line-up where the crystals hardly bond.", "The joined cell has rearranged, moving an atom of O in Sc₂O₃ by 1.4 Å, and another search could end elsewhere.", "The crystals have begun to react or mix, and the values include that. These atoms have lost at least half of their shortest bonds to their own crystal, and are bonded to the other: 1 O of Sc₂O₃ (from Sc to Si).", "Alone, the slab of SiO₂ has rearranged, moving an atom of O by 2.2 Å. Its bare levels are that slab's, and the work is measured against it.", "The method joins the film to the table's slab again only where under 0.5 J/m² of work is left, so this joined cell is the search's own, and may not be the lowest. A lower one would have a higher work, and could have another line-up and dipole.", "The comparison with measurements had each search's own bare slabs and joined cell, so it doesn't test a work that is found this way."]}, "run_times": ["structure search with the learned potential PET-MAD and D3 (216 atoms): 1,160 s on 16 vCPUs (AMD EPYC).", "r²SCAN+rVV10 potentials and edges of a bulk crystal in our DFT code, 2 runs (6 to 40 atoms): 6 to 10 s each on 16 vCPUs (AMD EPYC, Intel Xeon).", "HSE06 band edges of a bulk crystal in our DFT code (6 atoms): 8 s on 16 vCPUs (AMD EPYC).", "HSE06 band edges of a bulk crystal in our DFT code (40 atoms): 41 s on 60 vCPUs (AMD EPYC).", "r²SCAN+rVV10 relaxation of a slab in our DFT code, 5 runs (96 to 216 atoms): 70 to 174 s each on 16 vCPUs (AMD EPYC).", "r²SCAN+rVV10 single point of a slab in our DFT code, 2 runs (216 atoms): 339 to 344 s each on 60 vCPUs (AMD EPYC).", "r²SCAN+rVV10 single point of a slab in our DFT code, 3 runs (96 to 120 atoms): 53 to 95 s each on 16 vCPUs (AMD EPYC).", "r²SCAN+rVV10 single point of the table's slab in our DFT code (96 atoms): 180 s on 16 vCPUs (Intel Xeon).", "HSE06 band edges of SiO₂, at listed points and over the zone, in our DFT code (6 atoms): 9 s on 16 vCPUs (AMD EPYC).", "HSE06 band edges of Sc₂O₃, at listed points and over the zone, in our DFT code (40 atoms): 25 s on 16 vCPUs (AMD EPYC)."]}